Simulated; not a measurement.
{"subject": "Diffusion of Mo's own atoms along the coincidence interface of Mo(110) with TiN(001)", "series": ["Solutes and the host's own atoms diffusing along the coincidence interface of Mo(110) with TiN(001), in which the moving element changes", "Diffusion of the host's own atoms along interfaces of Mo (bcc), in which the liner or cap changes"], "method": "Plane-wave PAW r²SCAN, at a cutoff of 510 eV, with no spin–orbit coupling, zero-point energy, tunnelling or entropy. The periodic cell has 150 sites and one defect, 8.2 Å from its images. Its size is fixed, as are the atoms at its second interface, 13.4 Å away through the Mo and 8.8 Å on the other side. The perfect crystal's cell has 128 sites, and meshes that are about as dense. A learned potential proposed the defect's forms and the hops between them, some of several atoms at once, from 4.5 Å into the Mo, where heights are negative, to 1.0 Å beyond the interface. An optimiser of ours then relaxed on r²SCAN's forces the forms that might be lowest, and the forms and saddles of the lowest routes, aiming at 0.03 eV/Å, on 5 k-points and with a Gaussian smearing of 0.25 eV. Those runs had no spin. For some lesser hop it found only a path that stays under the route's top, and no saddle. Each relaxed hop was traced from end to end, in steps that move no atom by more than about 1 Å, so a short one may have no points but its ends and its top. No frequencies were calculated. Each energy is a single point on 30 k-points, with a search for lower electronic states, extrapolated from a smearing of 0.15 eV. There the program solves a few k-points and interpolates to the rest, and the search's trials take a coarser mesh. The other methods are such single points on r²SCAN's deciding structures, on 30 k-points, scaled to their own volume of Mo: PBEsol (480 eV, lengths × 0.9932) and RPBE (480 eV, lengths × 1.008). Lengths, charges and moments are r²SCAN's. A route is a chain of hops that carries the defect on without end, at least partly along the named direction, and its migration barrier is its highest point over that defect's lowest form. An activation energy adds the cost of forming that defect, with the host's atoms taken from or given to the perfect crystal.", "known_errors": "In random cases without a gap, a second search, twice as hard and on another potential, changed the easiest direction's value by 0.03 eV on average (2% of the mean value), and by over 0.1 eV in 4 of 32, and the other direction's by 0.02 eV on average (1% of the mean value), and by over 0.1 eV in 3 of 32. In tests, mostly of metals' grain boundaries, a new search in a cell of about twice the area changed the easiest direction's value by 0.15 eV on average (8% of the mean value), and by over 0.1 eV in 7 of 12, and the other direction's by 0.13 eV on average (6% of the mean value), and by over 0.1 eV in 3 of 11. One ordered boundary or interface at 0 K isn't a real one, which is more disordered and has many routes.", "lab_check": "This sort missed its lab check, of activation energies along wires' interfaces. Differences between liners or caps were off by 0.39 eV, or 128% of their measured size. Real liners and caps are often amorphous, and ours are crystals.", "clean_interface": {"method": "r²SCAN", "surface_cells_of_wire_and_partner": [12, 10], "angle_between_their_shortest_lattice_vectors_deg": 26.2, "wire_strain_percent": 0, "partner_principal_strains_percent": [-1.9, -4.1], "wire_thickness_A": 13.4, "partner_thickness_A": 8.8, "wire_atoms_in_a_full_layer": 12, "wire_atoms_added_at_the_interface": -2, "wires_outer_layers": [{"atoms": 10, "spacing_from_the_partners_first_layer_A": 2.15}], "pairs_across_the_interface": {"Mo-N": {"shortest_A": 2.19, "within_2.7_A": {"pairs_per_nm2": 11.9, "mean_A": 2.21}}, "Mo-Ti": {"shortest_A": 2.7, "within_3.77_A": {"pairs_per_nm2": 47.5, "mean_A": 2.96}}}, "work_of_parting_one_layer_within_the_wire_J_m2": 5.0, "found_by": "learned potentials' searches over translations and the number of the wire's atoms, with the lowest forms relaxed in r²SCAN. The orientation and termination were chosen, and the interface was kept sharp."}, "in_the_perfect_crystal": [{"defect": "the Mo vacancy", "searched": {"PET-MAD": {"starts": 5, "forms": 1, "paths": 2}, "r²SCAN": {"forms": 1, "paths": 1}}, "forms": [{"form": "A", "emptiest_Mo_site_before_it_was_emptied": {"neighbours_A": {"Mo": [2.73, 2.73, 2.73, 2.73, 2.73, 2.73, 2.73, 2.73, 3.15, 3.15, 3.15, 3.15, 3.15, 3.15]}, "next_atom_beyond_those_A": 4.46, "Voronoi_volume_A3": 15.6}, "nearest_atom_to_that_site_now_A": 2.71, "over_the_lowest_form_eV": {"r²SCAN": 0.0}}], "formation_energy_eV": {"r²SCAN": 3.06, "PBEsol": 2.98, "RPBE": 2.76}, "main_hops": [{"hop": 1, "between_forms": ["A", "A"], "atoms_that_move_A": [["Mo", 2.7]], "Mo_at_the_top": {"neighbours_A": {"Mo": [2.65, 2.65, 2.66, 2.69, 2.69, 2.69]}, "next_atom_beyond_those_A": 3.26, "Voronoi_volume_A3": 19.3, "Bader_charge_e": 0.13}, "top_over_its_two_ends_eV": {"r²SCAN": [1.35, 1.35]}, "top_over_the_lowest_form_eV": {"r²SCAN": 1.35}}], "lowest_route_in_any_direction": {"hops_in_a_repeat": 1, "repeat_A": 2.74, "highest_hop": 1, "migration_barrier_eV": {"r²SCAN": 1.35, "PBEsol": 1.25, "RPBE": 1.19}}}, {"defect": "the Mo interstitial", "searched": {"PET-MAD": {"starts": 39, "forms": 3, "paths": 282}, "r²SCAN": {"forms": 3, "paths": 7, "further_tops_looked_at": 23}}, "forms": [{"form": "A", "Mo_atom_farthest_off_a_site": {"neighbours_A": {"Mo": [2.22, 2.28, 2.49, 2.63, 2.63, 2.77, 2.78]}, "next_atom_beyond_those_A": 3.04, "Voronoi_volume_A3": 13.9, "from_the_nearest_Mo_site_A": 1.11, "Bader_charge_e": -0.23}, "host_atoms_well_off_their_sites": 2, "over_the_lowest_form_eV": {"r²SCAN": 0.0}}, {"form": "B", "Mo_atom_farthest_off_a_site": {"neighbours_A": {"Mo": [2.22, 2.28, 2.49, 2.63, 2.63, 2.77, 2.77]}, "next_atom_beyond_those_A": 3.03, "Voronoi_volume_A3": 13.9, "from_the_nearest_Mo_site_A": 1.11, "Bader_charge_e": -0.23}, "host_atoms_well_off_their_sites": 2, "over_the_lowest_form_eV": {"r²SCAN": 0.0}}], "formation_energy_eV": {"r²SCAN": 7.97, "PBEsol": 7.82, "RPBE": 7.41}, "main_hops": [{"hop": 1, "between_forms": ["A", "B"], "atoms_that_move_A": [["Mo", 0.72]], "Mo_at_the_top": {"neighbours_A": {"Mo": [2.25, 2.25, 2.54, 2.54, 2.7, 2.7, 2.85, 2.86]}, "next_atom_beyond_those_A": 3.25, "Voronoi_volume_A3": 13.9, "Bader_charge_e": -0.25}, "top_over_its_two_ends_eV": {"r²SCAN": [0.07, 0.07]}, "top_over_the_lowest_form_eV": {"r²SCAN": 0.07}}], "lowest_route_in_any_direction": {"hops_in_a_repeat": 2, "repeat_A": 5.46, "highest_hop": 1, "migration_barrier_eV": {"r²SCAN": 0.07, "PBEsol": 0.05, "RPBE": 0.06}}}], "at_the_interface": [{"defect": "the Mo vacancy", "searched": {"PET-MAD": {"starts": 43, "forms": 17, "paths": 119}, "r²SCAN": {"forms": 10, "paths": 7, "further_tops_looked_at": 8}}, "forms": [{"form": "A", "emptiest_Mo_site_before_it_was_emptied": {"height_A": -1.07, "neighbours_A": {"N": [2.19], "Mo": [2.63, 2.76, 2.82, 2.9, 2.91, 2.92], "Ti": [2.71, 2.88]}, "next_atom_beyond_those_A": 3.03, "Voronoi_volume_A3": 16.6}, "nearest_atom_to_that_site_now_A": 2.17, "over_the_lowest_form_eV": {"r²SCAN": 0.0}}, {"form": "B", "emptiest_Mo_site_before_it_was_emptied": {"height_A": -1.01, "neighbours_A": {"N": [2.22], "Mo": [2.53, 2.71, 2.89, 2.9, 2.91], "Ti": [2.7, 2.79]}, "next_atom_beyond_those_A": 3.01, "Voronoi_volume_A3": 16.0}, "nearest_atom_to_that_site_now_A": 2.24, "over_the_lowest_form_eV": {"r²SCAN": 0.1}}, {"form": "C", "emptiest_Mo_site_before_it_was_emptied": {"height_A": -1.03, "neighbours_A": {"N": [2.2], "Mo": [2.58, 2.68, 2.71, 2.78, 2.82], "Ti": [2.75, 2.86]}, "next_atom_beyond_those_A": 3.03, "Voronoi_volume_A3": 15.9}, "nearest_atom_to_that_site_now_A": 2.22, "over_the_lowest_form_eV": {"r²SCAN": 0.12}}, {"form": "D", "emptiest_Mo_site_before_it_was_emptied": {"height_A": -1.14, "neighbours_A": {"N": [2.22], "Mo": [2.64, 2.77, 2.78, 2.92, 3.02, 3.04], "Ti": [2.78, 2.89]}, "next_atom_beyond_those_A": 3.1, "Voronoi_volume_A3": 17.2}, "nearest_atom_to_that_site_now_A": 2.22, "over_the_lowest_form_eV": {"r²SCAN": 0.27}}, {"form": "E", "emptiest_Mo_site_before_it_was_emptied": {"height_A": -1.11, "neighbours_A": {"N": [2.23], "Mo": [2.56, 2.84, 2.9], "Ti": [2.77, 2.82]}, "next_atom_beyond_those_A": 3.02, "Voronoi_volume_A3": 16.9}, "nearest_atom_to_that_site_now_A": 2.24, "over_the_lowest_form_eV": {"r²SCAN": 0.32}}, {"form": "F", "emptiest_Mo_site_before_it_was_emptied": {"height_A": -1.03, "neighbours_A": {"N": [2.2], "Mo": [2.58, 2.68, 2.71, 2.78, 2.82], "Ti": [2.75, 2.86]}, "next_atom_beyond_those_A": 3.03, "Voronoi_volume_A3": 15.9}, "nearest_atom_to_that_site_now_A": 1.34, "host_atoms_well_off_their_sites": 1, "over_the_lowest_form_eV": {"r²SCAN": 0.38}}, {"form": "G", "emptiest_Mo_site_before_it_was_emptied": {"height_A": -3.29, "neighbours_A": {"Mo": [2.53, 2.64, 2.71, 2.71, 2.75, 2.75, 2.78, 2.84]}, "next_atom_beyond_those_A": 3.13, "Voronoi_volume_A3": 15.7}, "nearest_atom_to_that_site_now_A": 2.26, "over_the_lowest_form_eV": {"r²SCAN": 0.73}}, {"form": "H", "emptiest_Mo_site_before_it_was_emptied": {"height_A": -3.32, "neighbours_A": {"Mo": [2.58, 2.64, 2.67, 2.72, 2.73, 2.74, 2.8, 3.02, 3.1, 3.13, 3.14, 3.15, 3.15]}, "next_atom_beyond_those_A": 4.23, "Voronoi_volume_A3": 15.9}, "nearest_atom_to_that_site_now_A": 2.3, "over_the_lowest_form_eV": {"r²SCAN": 0.92}}, {"form": "I", "emptiest_Mo_site_before_it_was_emptied": {"height_A": -3.3, "neighbours_A": {"Mo": [2.56, 2.68, 2.7, 2.71, 2.74, 2.74, 2.75, 2.77, 3.13, 3.13, 3.15, 3.16, 3.41]}, "next_atom_beyond_those_A": 4.1, "Voronoi_volume_A3": 15.7}, "nearest_atom_to_that_site_now_A": 2.25, "over_the_lowest_form_eV": {"r²SCAN": 1.06}}, {"form": "J", "emptiest_Mo_site_before_it_was_emptied": {"height_A": -3.3, "neighbours_A": {"Mo": [2.56, 2.68, 2.7, 2.71, 2.74, 2.74, 2.75, 2.77, 3.13, 3.13, 3.15, 3.16, 3.41]}, "next_atom_beyond_those_A": 4.1, "Voronoi_volume_A3": 15.7}, "nearest_atom_to_that_site_now_A": 1.45, "host_atoms_well_off_their_sites": 1, "over_the_lowest_form_eV": {"r²SCAN": 1.3}}], "formation_energy_eV": {"r²SCAN": 1.63, "PBEsol": 1.68, "RPBE": 1.37}, "main_hops": [{"hop": 1, "between_forms": ["C", "F"], "atoms_that_move_A": [["Mo", 1.33]], "Mo_at_the_top": {"height_A": -1.18, "neighbours_A": {"N": [2.45, 3.04], "Mo": [2.57, 2.72, 2.77, 2.82, 2.97, 3.08], "Ti": [2.75, 2.8]}, "next_atom_beyond_those_A": 3.21, "Voronoi_volume_A3": 17.6, "Bader_charge_e": -0.01}, "top_over_its_two_ends_eV": {"r²SCAN": [0.46, 0.19]}, "top_over_the_lowest_form_eV": {"r²SCAN": 0.58}}, {"hop": 2, "between_forms": ["B", "G"], "atoms_that_move_A": [["Mo", 2.1]], "Mo_at_the_top": {"height_A": -2.23, "neighbours_A": {"Mo": [2.62, 2.67, 2.77, 2.8, 2.88, 2.91, 3.16, 3.27]}, "next_atom_beyond_those_A": 3.42, "Voronoi_volume_A3": 20.1, "Bader_charge_e": 0.16}, "top_over_its_two_ends_eV": {"r²SCAN": [0.92, 0.29]}, "top_over_the_lowest_form_eV": {"r²SCAN": 1.02}}, {"hop": 3, "between_forms": ["C", "H"], "atoms_that_move_A": [["Mo", 2.12]], "Mo_at_the_top": {"height_A": -1.63, "neighbours_A": {"Mo": [2.63, 2.68, 2.79, 2.85, 2.96, 3.15, 3.17, 3.3], "N": [2.85], "Ti": [3.01]}, "next_atom_beyond_those_A": 3.37, "Voronoi_volume_A3": 19.3, "Bader_charge_e": 0.13}, "top_over_its_two_ends_eV": {"r²SCAN": [1.06, 0.27]}, "top_over_the_lowest_form_eV": {"r²SCAN": 1.19}}, {"hop": 4, "between_forms": ["G", "H"], "atoms_that_move_A": [["Mo", 2.05]], "Mo_at_the_top": {"height_A": -3.08, "neighbours_A": {"Mo": [2.64, 2.67, 2.73, 2.79, 2.8, 2.82, 2.84, 3.09, 3.2, 3.29, 3.33]}, "next_atom_beyond_those_A": 3.7, "Voronoi_volume_A3": 18.6, "Bader_charge_e": 0.08}, "top_over_its_two_ends_eV": {"r²SCAN": [0.54, 0.35]}, "top_over_the_lowest_form_eV": {"r²SCAN": 1.27}}, {"hop": 5, "between_forms": ["I", "J"], "atoms_that_move_A": [["Mo", 1.29]], "Mo_at_the_top": {"height_A": -2.76, "neighbours_A": {"Mo": [2.67, 2.67, 2.68, 2.68, 2.81, 2.82, 2.99, 2.99, 3.26, 3.26]}, "next_atom_beyond_those_A": 3.59, "Voronoi_volume_A3": 18.5, "Bader_charge_e": 0.08}, "top": "Its higher end, as no barrier was found between the two.", "top_over_its_two_ends_eV": {"r²SCAN": [0.25, 0.0]}, "top_over_the_lowest_form_eV": {"r²SCAN": 1.3}}, {"hop": 6, "between_forms": ["E", "I"], "atoms_that_move_A": [["Mo", 2.16]], "Mo_at_the_top": {"height_A": -2.14, "neighbours_A": {"Mo": [2.52, 2.79, 2.83, 2.92, 2.94, 2.99, 3.05], "N": [3.27]}, "next_atom_beyond_those_A": 3.48, "Voronoi_volume_A3": 21.1, "Bader_charge_e": 0.15}, "top_over_its_two_ends_eV": {"r²SCAN": [1.35, 0.62]}, "top_over_the_lowest_form_eV": {"r²SCAN": 1.68}}], "lowest_route_along_[-111]": {"hops_in_a_repeat": 6, "repeat_A": {"[-111]": 8.19, "[1-12]": 0.0}, "highest_hop": 4, "migration_barrier_eV": {"r²SCAN": 1.27, "PBEsol": 1.06, "RPBE": 1.16}}, "lowest_route_along_[1-12]": {"hops_in_a_repeat": 10, "repeat_A": {"[-111]": 1.82, "[1-12]": 10.29}, "highest_hop": 6, "migration_barrier_eV": {"r²SCAN": 1.68, "PBEsol": 1.57, "RPBE": 1.53}}}, {"defect": "the Mo interstitial", "searched": {"PET-MAD": {"starts": 225, "forms": 17, "paths": 159}, "r²SCAN": {"forms": 6, "paths": 6, "further_tops_looked_at": 2}}, "forms": [{"form": "A", "Mo_atom_farthest_off_a_site": {"height_A": -1.58, "neighbours_A": {"Mo": [2.49, 2.5, 2.5, 2.5, 2.6, 2.6, 2.91, 2.91], "Ti": [2.62]}, "next_atom_beyond_those_A": 3.34, "Voronoi_volume_A3": 14.2, "from_the_nearest_Mo_site_A": 2.12, "Bader_charge_e": -0.43}, "host_atoms_well_off_their_sites": 1, "over_the_lowest_form_eV": {"r²SCAN": 0.0}}, {"form": "B", "Mo_atom_farthest_off_a_site": {"height_A": -1.41, "neighbours_A": {"Mo": [2.44, 2.54, 2.58, 2.64, 2.72, 2.75, 2.91, 3.05], "Ti": [2.58], "N": [2.75]}, "next_atom_beyond_those_A": 3.17, "Voronoi_volume_A3": 14.8, "from_the_nearest_Mo_site_A": 1.92, "Bader_charge_e": -0.26}, "host_atoms_well_off_their_sites": 1, "over_the_lowest_form_eV": {"r²SCAN": 0.28}}, {"form": "C", "Mo_atom_farthest_off_a_site": {"height_A": -1.5, "neighbours_A": {"Mo": [2.39, 2.44, 2.54, 2.55, 2.7, 2.75, 2.9, 2.98], "Ti": [2.64]}, "next_atom_beyond_those_A": 3.03, "Voronoi_volume_A3": 14.4, "from_the_nearest_Mo_site_A": 2.01, "Bader_charge_e": -0.38}, "host_atoms_well_off_their_sites": 1, "over_the_lowest_form_eV": {"r²SCAN": 0.35}}, {"form": "D", "Mo_atom_farthest_off_a_site": {"height_A": -1.34, "neighbours_A": {"Mo": [2.43, 2.54, 2.62, 2.62, 2.79, 2.82, 2.96, 3.07], "N": [2.48], "Ti": [2.56]}, "next_atom_beyond_those_A": 3.25, "Voronoi_volume_A3": 14.7, "from_the_nearest_Mo_site_A": 1.8, "Bader_charge_e": -0.14}, "host_atoms_well_off_their_sites": 4, "over_the_lowest_form_eV": {"r²SCAN": 0.4}}, {"form": "E", "Mo_atom_farthest_off_a_site": {"height_A": -1.17, "neighbours_A": {"Mo": [2.54, 2.55, 2.7, 2.72, 2.81, 2.84, 3.12, 3.13, 3.24, 3.27], "N": [2.63, 2.63], "Ti": [2.74, 2.74]}, "next_atom_beyond_those_A": 3.92, "Voronoi_volume_A3": 14.6, "from_the_nearest_Mo_site_A": 1.34, "Bader_charge_e": -0.08}, "host_atoms_well_off_their_sites": 3, "over_the_lowest_form_eV": {"r²SCAN": 0.48}}], "formation_energy_eV": {"r²SCAN": 1.37, "PBEsol": 1.14, "RPBE": 1.22}, "main_hops": [{"hop": 1, "between_forms": ["D", "E"], "atoms_that_move_A": [["Mo", 1.52], ["Mo", 1.16], ["Mo", 1.06], ["Mo", 0.96]], "Mo_at_the_top": {"height_A": -1.22, "neighbours_A": {"Mo": [2.51, 2.53, 2.65, 2.71, 2.87, 2.98, 3.07, 3.15], "N": [2.56, 2.95], "Ti": [2.75, 2.81]}, "next_atom_beyond_those_A": 3.21, "Voronoi_volume_A3": 15.2, "Bader_charge_e": -0.08}, "top_over_its_two_ends_eV": {"r²SCAN": [0.21, 0.14]}, "top_over_the_lowest_form_eV": {"r²SCAN": 0.62}}, {"hop": 2, "between_forms": ["A", "D"], "atoms_that_move_A": [["Mo", 2.24], ["Mo", 2.18], ["Mo", 0.85]], "Mo_at_the_top": {"height_A": -2.22, "neighbours_A": {"Mo": [2.39, 2.53, 2.57, 2.59, 2.6, 2.68, 2.71, 2.9]}, "next_atom_beyond_those_A": 3.11, "Voronoi_volume_A3": 15.4, "Bader_charge_e": -0.21}, "top_over_its_two_ends_eV": {"r²SCAN": [1.1, 0.7]}, "top_over_the_lowest_form_eV": {"r²SCAN": 1.1}}], "lowest_route_along_[-111]": {"hops_in_a_repeat": 4, "repeat_A": {"[-111]": 1.82, "[1-12]": 10.29}, "highest_hop": 2, "migration_barrier_eV": {"r²SCAN": 1.1, "PBEsol": 1.06, "RPBE": 0.97}}, "lowest_route_along_[1-12]": {"hops_in_a_repeat": 4, "repeat_A": {"[-111]": 1.82, "[1-12]": 10.29}, "highest_hop": 2, "migration_barrier_eV": {"r²SCAN": 1.1, "PBEsol": 1.06, "RPBE": 0.97}}}], "result": {"in the perfect crystal": {"carried_in_r²SCAN_by": "the Mo vacancy", "activation_energy_eV": {"r²SCAN": 4.41, "PBEsol": 4.23, "RPBE": 3.96}}, "along [-111]": {"carried_in_r²SCAN_by": "the Mo interstitial", "activation_energy_eV": {"r²SCAN": 2.47, "PBEsol": 2.2, "RPBE": 2.18}}, "along [1-12]": {"carried_in_r²SCAN_by": "the Mo interstitial", "activation_energy_eV": {"r²SCAN": 2.47, "PBEsol": 2.2, "RPBE": 2.18}}, "easiest_direction_less_the_perfect_crystal_eV": {"r²SCAN": -1.95, "PBEsol": -2.03, "RPBE": -1.77}, "agreement": "The methods agree on the sign. In r²SCAN, PBEsol and RPBE the activation energy is lower along the interface. They span 0.26 eV, or 13% of the largest.", "log10_rates": {"about": "The common logarithm of (kT/h) exp(−E/kT), per second, with that activation energy as E. The prefactor is assumed, and entropies and correlation are left out, so it may be off by a few powers of ten.", "at_100_C": {"easiest direction": {"r²SCAN": -20.5, "PBEsol": -16.8, "RPBE": -16.6, "spread": 3.9}, "perfect crystal": {"r²SCAN": -46.7, "PBEsol": -44.2, "RPBE": -40.6, "spread": 6.1}}, "at_400_C": {"easiest direction": {"r²SCAN": -5.3, "PBEsol": -3.3, "RPBE": -3.2, "spread": 2.1}, "perfect crystal": {"r²SCAN": -19.9, "PBEsol": -18.5, "RPBE": -16.5, "spread": 3.4}}}}, "structures": {"of": "the Mo interstitial, at the interface, relaxed in r²SCAN", "cell_A": [[8.1857, 0.0, 0.0], [1.819, 10.29, 0.0], [0.0, 0.0, 22.2019]], "interface_at_z_A": 11.1, "symbols": "Ti N Ti N Ti N Ti N Ti N Ti N Ti N Ti N Ti N Ti N Mo Mo Mo Mo Mo Mo Mo Mo Mo Mo Mo Mo Ti N Ti N Ti N Ti N Ti N Ti N Ti N Ti N Ti N Ti N Ti N Ti N Ti N Ti N Ti N Ti N Ti N Ti N Ti N Ti N Ti N Ti N Ti N Ti N Ti N Ti N Ti N Ti N Ti N Ti N Mo Mo Mo Mo Mo Mo Mo Mo Mo Mo Mo Mo Mo Mo Mo Mo Mo Mo Mo Mo Mo Mo Mo Mo Mo Mo Mo Mo Mo Mo Mo Mo Mo Mo Mo Mo Mo Mo Mo Mo Mo Mo Mo Mo Mo Mo Mo Mo Mo Mo Mo Mo Mo Mo Mo Mo Mo Mo Mo", "lowest_form_A": [[1.99, 4.15, 18.68], [8.09, 4.12, 18.71], [8.17, 2.11, 18.73], [6.09, 2.06, 18.51], [6.17, 0.06, 18.63], [4.09, 0.01, 18.45], [1.83, 8.19, 18.73], [7.98, 8.29, 18.67], [8.01, 6.15, 18.68], [5.99, 6.21, 18.71], [6.02, 4.1, 18.63], [4.01, 4.09, 18.71], [4.03, 2.01, 18.58], [2.02, 2.01, 18.67], [3.83, 10.24, 18.63], [8.18, 0.01, 18.63], [5.96, 8.29, 18.58], [3.91, 8.24, 18.51], [3.98, 6.2, 18.63], [1.91, 6.19, 18.71], [7.68, 1.22, 21.23], [2.3, 1.41, 21.02], [1.3, 3.85, 21.28], [8.7, 6.45, 21.28], [5.03, 1.29, 21.18], [4.08, 3.93, 20.91], [3.11, 6.45, 21.2], [2.32, 9.08, 21.23], [6.89, 3.86, 21.2], [5.91, 6.38, 20.91], [4.97, 9.02, 21.18], [7.7, 8.9, 21.02], [8.09, 4.11, 12.28], [6.03, 4.1, 12.27], [6.07, 2.06, 12.11], [4.0, 2.08, 12.18], [4.09, 0.0, 12.14], [2.02, 0.01, 12.14], [8.04, 8.22, 12.2], [6.0, 8.22, 12.17], [6.02, 6.16, 12.28], [3.97, 6.2, 12.27], [3.99, 4.14, 12.28], [1.94, 4.15, 12.3], [1.96, 2.08, 12.2], [8.12, 2.08, 12.21], [8.18, 0.01, 12.25], [6.16, 0.01, 12.14], [3.93, 8.24, 12.11], [1.88, 8.22, 12.21], [1.91, 6.2, 12.28], [8.06, 6.15, 12.3], [6.04, 4.11, 14.36], [4.0, 4.12, 14.39], [4.03, 2.06, 14.31], [1.99, 2.06, 14.35], [2.04, 0.0, 14.29], [8.18, 0.01, 14.33], [5.97, 8.24, 14.31], [3.92, 8.24, 14.29], [3.96, 6.2, 14.36], [1.91, 6.18, 14.39], [1.96, 4.12, 14.39], [8.09, 4.12, 14.39], [8.13, 2.07, 14.33], [6.08, 2.06, 14.29], [6.14, 0.01, 14.29], [4.09, 0.01, 14.26], [1.87, 8.23, 14.33], [8.01, 8.24, 14.35], [8.04, 6.18, 14.39], [6.0, 6.18, 14.38], [3.99, 4.11, 16.54], [1.95, 4.12, 16.55], [1.99, 2.05, 16.52], [8.14, 2.06, 16.5], [8.18, 0.01, 16.47], [6.14, 0.01, 16.46], [3.9, 8.25, 16.47], [1.86, 8.24, 16.5], [1.9, 6.19, 16.52], [8.05, 6.18, 16.55], [8.1, 4.11, 16.52], [6.05, 4.12, 16.51], [6.1, 2.05, 16.47], [4.04, 2.06, 16.46], [4.09, 0.01, 16.43], [2.04, 0.0, 16.46], [8.01, 8.25, 16.52], [5.96, 8.24, 16.46], [6.01, 6.19, 16.54], [3.95, 6.18, 16.51], [8.63, 10.26, 1.14], [1.37, 0.05, 1.14], [0.46, 2.56, 1.16], [7.7, 5.16, 1.14], [4.09, 0.01, 1.05], [3.17, 2.61, 1.1], [2.3, 5.15, 1.14], [9.54, 7.75, 1.16], [5.88, 2.58, 1.09], [5.0, 5.15, 1.08], [4.12, 7.72, 1.09], [6.82, 7.7, 1.1], [7.71, 9.01, 3.33], [2.28, 9.01, 3.34], [7.72, 1.3, 3.34], [6.81, 3.87, 3.34], [5.0, 9.0, 3.32], [2.29, 1.29, 3.33], [1.36, 3.87, 3.35], [8.64, 6.44, 3.35], [5.0, 1.3, 3.32], [4.1, 3.87, 3.34], [3.19, 6.43, 3.34], [5.9, 6.43, 3.34], [6.82, 7.71, 5.56], [9.54, 7.72, 5.53], [6.82, 0.01, 5.54], [5.91, 2.59, 5.53], [4.09, 7.71, 5.53], [1.36, 0.01, 5.54], [0.46, 2.59, 5.53], [7.72, 5.15, 5.56], [4.09, 0.01, 5.54], [3.18, 2.59, 5.56], [2.27, 5.15, 5.56], [5.0, 5.15, 5.58], [5.89, 6.4, 7.84], [8.64, 6.48, 7.79], [7.76, 8.98, 7.71], [5.06, 1.4, 7.69], [3.09, 6.41, 7.77], [2.28, 9.03, 7.76], [7.72, 1.27, 7.77], [6.9, 3.89, 7.77], [4.93, 8.91, 7.68], [2.23, 1.32, 7.71], [1.35, 3.82, 7.79], [4.11, 3.9, 7.84], [5.8, 4.12, 10.12], [7.92, 5.73, 10.14], [6.5, 7.91, 10.02], [2.09, 4.56, 10.15], [1.65, 7.88, 10.0], [6.65, -0.03, 9.95], [4.19, 6.18, 10.12], [3.34, 10.34, 9.94], [8.35, 2.42, 10.0], [3.52, 2.38, 10.03], [4.09, 0.0, 9.52]], "top_of_the_easiest_route_A": [[1.99, 4.15, 18.68], [8.09, 4.12, 18.71], [8.17, 2.11, 18.73], [6.09, 2.06, 18.51], [6.17, 0.06, 18.63], [4.09, 0.01, 18.45], [1.83, 8.19, 18.73], [7.98, 8.29, 18.67], [8.01, 6.15, 18.68], [5.99, 6.21, 18.71], [6.02, 4.1, 18.63], [4.01, 4.09, 18.71], [4.03, 2.01, 18.58], [2.02, 2.01, 18.67], [3.83, 10.24, 18.63], [8.18, 0.01, 18.63], [5.96, 8.29, 18.58], [3.91, 8.24, 18.51], [3.98, 6.2, 18.63], [1.91, 6.19, 18.71], [7.68, 1.22, 21.23], [2.3, 1.41, 21.02], [1.3, 3.85, 21.28], [8.7, 6.45, 21.28], [5.03, 1.29, 21.18], [4.08, 3.93, 20.91], [3.11, 6.45, 21.2], [2.32, 9.08, 21.23], [6.89, 3.86, 21.2], [5.91, 6.38, 20.91], [4.97, 9.02, 21.18], [7.7, 8.9, 21.02], [8.11, 4.07, 12.3], [6.06, 4.06, 12.28], [6.11, 2.02, 12.19], [4.05, 2.0, 12.25], [4.11, -0.07, 11.94], [2.04, -0.04, 12.13], [8.06, 8.18, 12.2], [6.0, 8.18, 12.14], [6.04, 6.11, 12.22], [3.99, 6.15, 12.27], [4.02, 4.08, 12.28], [1.98, 4.08, 12.29], [2.01, 2.04, 12.2], [8.14, 2.04, 12.23], [8.18, -0.04, 12.19], [6.15, -0.03, 12.16], [3.93, 8.2, 11.97], [1.89, 8.17, 12.18], [1.93, 6.12, 12.22], [8.08, 6.1, 12.27], [6.06, 4.08, 14.38], [4.01, 4.09, 14.38], [4.05, 2.0, 14.32], [2.01, 2.03, 14.35], [2.06, -0.04, 14.27], [8.2, -0.03, 14.31], [5.97, 8.22, 14.28], [3.92, 8.21, 14.26], [3.97, 6.17, 14.35], [1.93, 6.15, 14.36], [1.97, 4.09, 14.38], [8.11, 4.09, 14.39], [8.15, 2.03, 14.34], [6.1, 2.03, 14.32], [6.14, -0.02, 14.29], [4.1, -0.04, 14.23], [1.88, 8.2, 14.3], [8.02, 8.21, 14.33], [8.06, 6.15, 14.38], [6.02, 6.15, 14.36], [4.0, 4.1, 16.54], [1.96, 4.1, 16.54], [2.0, 2.03, 16.51], [8.15, 2.04, 16.5], [8.19, -0.02, 16.48], [6.14, -0.01, 16.45], [3.91, 8.24, 16.47], [1.87, 8.23, 16.49], [1.91, 6.18, 16.52], [8.06, 6.17, 16.54], [8.11, 4.1, 16.52], [6.06, 4.11, 16.51], [6.1, 2.03, 16.47], [4.05, 2.04, 16.46], [4.09, -0.01, 16.45], [2.05, -0.01, 16.44], [8.01, 8.23, 16.5], [5.96, 8.23, 16.45], [6.01, 6.18, 16.54], [3.96, 6.17, 16.5], [8.62, 10.28, 1.16], [1.37, 0.07, 1.16], [0.46, 2.58, 1.16], [7.68, 5.19, 1.14], [4.08, 0.03, 1.07], [3.18, 2.63, 1.1], [2.3, 5.18, 1.14], [9.54, 7.78, 1.17], [5.88, 2.6, 1.09], [4.99, 5.18, 1.09], [4.11, 7.75, 1.1], [6.81, 7.73, 1.11], [7.69, 9.06, 3.35], [2.28, 9.06, 3.36], [7.72, 1.33, 3.35], [6.8, 3.92, 3.32], [4.99, 9.06, 3.37], [2.28, 1.33, 3.35], [1.35, 3.91, 3.33], [8.62, 6.5, 3.35], [4.97, 1.34, 3.35], [4.08, 3.92, 3.32], [3.18, 6.5, 3.35], [5.88, 6.5, 3.35], [6.76, 7.81, 5.61], [9.52, 7.79, 5.53], [6.81, 0.1, 5.53], [5.9, 2.68, 5.5], [4.08, 7.8, 5.64], [1.39, 0.07, 5.61], [0.45, 2.66, 5.51], [7.69, 5.23, 5.51], [4.08, 0.09, 5.64], [3.18, 2.66, 5.57], [2.25, 5.21, 5.51], [4.97, 5.23, 5.57], [5.9, 6.36, 7.83], [8.57, 6.56, 7.76], [7.79, 9.08, 7.74], [5.17, 1.61, 7.75], [2.97, 6.35, 7.71], [2.16, 9.15, 7.75], [7.75, 1.38, 7.75], [6.88, 3.98, 7.72], [4.26, 8.19, 8.88], [2.22, 1.59, 7.81], [1.25, 3.96, 7.71], [4.06, 3.98, 7.82], [5.88, 4.01, 10.13], [8.03, 5.65, 10.08], [6.57, 7.87, 10.03], [2.17, 4.13, 10.13], [1.61, 7.93, 10.01], [6.47, 0.12, 10.01], [4.1, 5.96, 10.18], [3.36, 10.47, 10.03], [8.24, 2.41, 10.06], [3.96, 2.14, 10.17], [3.86, -0.18, 8.83]]}, "run_times": ["search for forms and paths on the learned potential PET-MAD, 2 runs (149 to 151 atoms): 1,234 to 2,792 s each on 16 vCPUs (AMD EPYC).", "r²SCAN relaxations of forms, paths and saddles in the DFT code, 54 runs (127 to 151 atoms): 148 to 6,823 s each on 8 vCPUs (AMD EPYC, AMD EPYC 9755, Intel Xeon).", "search for forms and paths on the learned potential PET-MAD, 26 runs (127 to 151 atoms): 3 to 1,010 s each on 8 vCPUs (AMD EPYC, Intel Xeon).", "r²SCAN single point, with a search for lower electronic states, in the DFT code, 16 runs (128 to 149 atoms): 387 to 1,471 s each on 16 vCPUs (AMD EPYC, Intel Xeon).", "PBEsol stresses of the perfect crystal, for its lattice, in the DFT code (1 atoms): 5 s on 16 vCPUs (AMD EPYC).", "PBEsol single point, with a search for lower electronic states, in the DFT code, 8 runs (127 to 151 atoms): 24 to 37 s each on one H200.", "RPBE stresses of the perfect crystal, for its lattice, in the DFT code (1 atoms): 4 s on 16 vCPUs (AMD EPYC).", "RPBE single point, with a search for lower electronic states, in the DFT code, 8 runs (127 to 151 atoms): 24 to 30 s each on one H200.", "r²SCAN single point, with a search for lower electronic states, in the DFT code, 10 runs (127 to 151 atoms): 39 to 51 s each on one H200.", "r²SCAN relaxations of forms, paths and saddles in the DFT code, in which at least one calculation stopped for want of memory, 2 runs: 553 to 3,922 s each on 8 vCPUs (AMD EPYC 9755).", "r²SCAN relaxations of forms, paths and saddles in the DFT code, 2 runs (129 atoms): 496 to 7,047 s each on 16 vCPUs (AMD EPYC 9755, Intel Xeon 6975P-C).", "r²SCAN single point, with a search for lower electronic states, in the DFT code, 3 runs (129 atoms): 36 to 38 s each on one H100.", "PBEsol single point, with a search for lower electronic states, in the DFT code, 3 runs (129 atoms): 28 to 34 s each on one H100.", "RPBE single point, with a search for lower electronic states, in the DFT code, 3 runs (129 atoms): 20 to 23 s each on one H100.", "PBEsol single point, with a search for lower electronic states, in the DFT code (128 atoms): 217 s on 16 vCPUs (AMD EPYC).", "RPBE single point, with a search for lower electronic states, in the DFT code (128 atoms): 160 s on 16 vCPUs (AMD EPYC)."]}